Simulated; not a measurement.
{"material": "Cmcm Pd₃S(001) on P6₃/mmc BN(0001)", "family": "metals on semiconductors and insulators", "design": {"substrate": "BN", "film": "Pd3S", "fit": 1}, "method": "One abrupt interface between two stoichiometric slabs in vacuum, at 0 K, with the film strained to the substrate. Indices are on the axes of each space group's standard setting. Each crystal was relaxed beforehand in r²SCAN+rVV10 in VASP. The learned potential PET-MAD ranked its faces and endings, and with D3 chose the arrangement, and but for magnetic metals and some other magnets set the film's thinning and inner displacements and each slab's far face, which DFT holds as they are. r²SCAN+rVV10 in our DFT code (PAW, 480 eV, dipole correction) relaxed up to 6 Å on each side of the interface, and the same atoms of each slab alone, for up to three pairs of endings. The values are those of the pair with the highest work of separation less the cost of its two cuts, which is the potential's less what the bare slabs gain in DFT. Band edges are those of the unstrained bulk crystals in HSE06, plus any spin–orbit shift from r²SCAN in VASP, lined up by the atoms' potentials in each slab's middle, and followed to the interface along any field there.", "check_against_measurements": {"summary": "The barriers were compared with published measurements on 249 pairs, whatever face was measured and with a pair's two barriers related by its measured gap, and were 0.45 eV off for electrons and 0.53 for holes (root mean square), with the largest misses on wide gaps. Their differences between two substrates under one metal beat predicting none, though for electrons only narrowly without the gaps of over 5 eV, but those between two metals on one substrate didn't: they were 0.44 eV off against 0.38, though 70% of those measured at 0.2 eV or more had the right sign. The works were compared with those of 62 pairs, mostly from liquid drops on ceramics or glass and then raised by 28% (the median by which the solid metals' calculated surface energies exceed their liquids' measured surface tensions), and were 0.76 J/m² too high on average, most of all on nitrides, SiC and diamond, and their differences were worse than predicting none (1.04 against 0.54 J/m²). The dipole is unchecked. Where two metals' barriers were calculated to differ by 0.65 eV or more, the measured difference was typically a third of that, so a ranking of metals is the calculation's, and may not hold in real contacts. The 25 electron barriers that were calculated at 0.6 eV or less, with 1.5 eV or more for holes, were 0.5 eV too low on average. About a fifth of the library was added after this comparison: most of its magnets, ordered alloys and semimetals, every crystal of over 24 atoms, and those with Pr, Nd or a noble gas. Eleven electron barriers with those metals, seven of them Cr's, were then 0.77 eV off, or 0.43 without Cr on BN, which was 2.2 eV too low. Three more were stopped unfinished.", "properties": {"electron barrier": {"bar": "missed, with an error in a change of substrate of 0.63 eV, against a bar of 0.40 and 1.31 for predicting no change", "least_change_taken_as_resolved": "0.65 eV"}, "hole barrier": {"bar": "missed, with an error in a change of substrate of 0.80 eV, against a bar of 0.40 and 1.71 for predicting no change", "least_change_taken_as_resolved": "0.8 eV"}}, "failed": {"a barrier's change between two metals on one substrate": "an error of 0.44 eV, against a bar of 0.40 and 0.38 for predicting no change", "work of separation": "an error in a change of 1.04 J/m², against a bar of 0.45 and 0.54 for predicting no change"}}, "known_limit": "Against measurements of liquid metals on crystals with a gap, this method's works of separation did worse than predicting no change. They are those of ideal, clean faces, and can be many times the measured ones, above all on diamond, SiC and nitrides.", "warnings": ["Nothing tests how far the two crystals would react in time, or whether this interface could be grown. Other faces, endings or oxygen contents can give very different values."], "substrate": {"formula": "BN", "space_group": "P6_3/mmc", "lattice_lengths_A": [2.502, 2.502, 6.471], "face": "(0001)", "cells_in_the_ending": 1, "outer_planes_before_relaxing": "BN, BN at 3.2 Å", "on_the_relaxed_bare_face": "each element's outermost atom lies at a depth of 0.0 Å for N and 0.0 Å for B", "hse06_gap_eV": 5.52, "r2scan_rvv10_gap_without_spin_orbit_coupling_eV": 4.72, "spin_orbit_coupling_included": false, "bare_ionisation_energy_eV": 6.64, "bare_electron_affinity_eV": 1.13}, "film": {"formula": "Pd3S", "space_group": "Cmcm", "lattice_lengths_A": [7.367, 5.358, 6.299], "face": "(001)", "cells_in_the_ending": 1, "outer_planes_before_relaxing": "Pd, Pd₂S at 1.6 Å", "on_the_relaxed_bare_face": "each element's outermost atom lies at a depth of 0.0 Å for Pd and 1.4 Å for S", "note": "The lattice lengths are the unstrained crystal's, and the bare levels the strained film's.", "bare_work_function_eV": 4.2}, "fit": "4 cells of Pd₃S(001) on 14 of BN(0001), with [1-30] along [01-10], in 75.9 Å² and 232 atoms; the film is strained by +0.3% and −4.2% in the plane and +3.9% along its normal", "values": {"electron_barrier_eV": 2.65, "hole_barrier_eV": 2.87, "work_of_separation_J_per_m2": 0.74, "shortest_distance_across_A": 2.35, "interface_dipole_eV": 0.42}, "standard_errors": {}, "definitions": {"electron_barrier_eV": "The substrate's conduction edge less the Fermi level.", "hole_barrier_eV": "The Fermi level less the substrate's valence edge.", "work_of_separation_J_per_m2": "The energy to part the interface into two relaxed slabs, with the film still strained.", "shortest_distance_across_A": "The shortest distance between an atom of the substrate and one of the film.", "interface_dipole_eV": "How far joining raises the film's levels against the substrate's, from where a common vacuum level puts them."}, "search": ["the learned potential PET-MAD, with D3's dispersion, relaxed 32 placings of 2 pairs of endings, and has a work of separation of 0.75 J/m² for this one", "BN ends, before relaxing and in one cell of its face, in BN, BN at 3.2 Å", "Pd₃S ends, before relaxing and in one cell of its face, in Pd, Pd₂S at 1.6 Å"], "other_endings": ["in the same DFT with Pd₃S ending in Pd₂S, Pd at 1.6 Å, which ranks 0.28 J/m² behind: electron barrier 3.90 eV, hole barrier 1.61 eV, dipole +0.41 eV and work of separation 0.44 J/m², with a bare work function of 5.43 eV for Pd₃S and S–B nearest across (its joined cell's furthest atom, of Pd, moved 0.28 Å)"], "bonding": "shortest distance across 2.35 Å (Pd–N, the film's atom first); contacts within 1.17 times their covalent radii and 0.7 Å of both atoms' shortest: Pd–N 4.0 per nm² at 2.35–2.41 Å, Pd–B 4.0 per nm² at 2.42–2.49 Å", "structure": {"cell_A": [[-7.507, -4.334, 0.0], [2.502, -8.668, 0.0], [0.0, 0.0, 44.8]], "symbols": "B N B N B N B N B N B N B N B N B N B N B N B N B N B N B N B N B N B N B N B N B N B N B N B N B N B N B N B N B N B N B N B N B N B N B N B N B N B N B N B N B N B N B N B N B N B N B N B N B N B N B N B N B N B N B N B N B N B N B N B N B N B N B N B N B N B N B N B N B N B N B N B N B N B N B N B N B N B N B N B N B N B N B N B N Pd Pd S Pd Pd Pd S Pd Pd Pd S Pd Pd Pd S Pd Pd Pd S Pd Pd Pd S Pd Pd Pd S Pd Pd Pd S Pd Pd Pd S Pd Pd Pd S Pd Pd Pd S Pd Pd Pd S Pd Pd Pd S Pd Pd Pd S Pd Pd Pd S Pd Pd Pd S Pd", "substrate_atoms": 168, "positions_from_the_learned_potential_A": [[-3.74, -9.39, 7.24], [-2.49, -10.11, 7.24], [-2.51, -10.12, 10.56], [-3.76, -9.4, 10.56], [-3.75, -9.39, 13.93], [-2.5, -10.11, 13.93], [-2.5, -10.11, 17.17], [-3.75, -9.39, 17.17], [-3.75, -9.39, 20.52], [-2.5, -10.11, 20.52], [-2.5, -10.13, 23.89], [-3.76, -9.4, 23.9], [-4.99, -7.22, 7.24], [-3.74, -7.95, 7.24], [-3.76, -7.96, 10.56], [-5.01, -7.23, 10.56], [-5.0, -7.22, 13.93], [-3.75, -7.95, 13.93], [-3.75, -7.95, 17.17], [-5.0, -7.22, 17.17], [-5.0, -7.22, 20.52], [-3.75, -7.94, 20.52], [-3.76, -7.94, 23.91], [-5.02, -7.23, 23.86], [-6.24, -5.06, 7.24], [-4.99, -5.78, 7.24], [-5.01, -5.79, 10.56], [-6.27, -5.07, 10.56], [-6.26, -5.06, 13.93], [-5.0, -5.78, 13.93], [-5.0, -5.78, 17.17], [-6.26, -5.06, 17.17], [-6.25, -5.05, 20.52], [-5.0, -5.78, 20.52], [-5.02, -5.79, 23.87], [-6.26, -5.06, 23.82], [-2.49, -7.22, 7.24], [-1.23, -7.95, 7.24], [-1.26, -7.96, 10.56], [-2.51, -7.23, 10.56], [-2.5, -7.22, 13.93], [-1.25, -7.95, 13.93], [-1.25, -7.95, 17.17], [-2.5, -7.22, 17.17], [-2.5, -7.22, 20.53], [-1.25, -7.94, 20.52], [-1.25, -7.95, 23.84], [-2.5, -7.23, 23.84], [-3.74, -5.06, 7.24], [-2.49, -5.78, 7.24], [-2.51, -5.79, 10.56], [-3.76, -5.07, 10.56], [-3.75, -5.06, 13.93], [-2.5, -5.78, 13.93], [-2.5, -5.78, 17.17], [-3.75, -5.06, 17.17], [-3.75, -5.05, 20.53], [-2.5, -5.78, 20.53], [-2.5, -5.8, 23.91], [-3.76, -5.08, 23.88], [-4.99, -2.89, 7.24], [-3.74, -3.61, 7.24], [-3.76, -3.62, 10.56], [-5.01, -2.9, 10.56], [-5.0, -2.89, 13.93], [-3.75, -3.61, 13.93], [-3.75, -3.61, 17.17], [-5.0, -2.89, 17.17], [-2.5, -11.55, 20.52], [-3.75, -3.61, 20.52], [-3.76, -3.61, 23.96], [-2.51, -11.56, 23.86], [0.02, -7.22, 7.24], [1.27, -7.95, 7.24], [1.24, -7.96, 10.56], [-0.01, -7.23, 10.56], [-0.0, -7.22, 13.93], [1.25, -7.95, 13.93], [1.25, -7.95, 17.17], [-0.0, -7.22, 17.17], [0.0, -7.22, 20.52], [1.26, -7.94, 20.52], [1.25, -7.95, 23.9], [-0.01, -7.23, 23.85], [-1.23, -5.06, 7.24], [0.02, -5.78, 7.24], [-0.01, -5.79, 10.56], [-1.26, -5.07, 10.56], [-1.25, -5.06, 13.93], [-0.0, -5.78, 13.93], [-0.0, -5.78, 17.17], [-1.25, -5.06, 17.17], [-1.25, -5.05, 20.53], [0.0, -5.77, 20.52], [0.0, -5.79, 23.9], [-1.25, -5.06, 23.95], [-2.49, -2.89, 7.24], [-1.23, -3.61, 7.24], [-1.26, -3.62, 10.56], [-2.51, -2.9, 10.56], [-2.5, -2.89, 13.93], [-1.25, -3.61, 13.93], [-1.25, -3.61, 17.17], [-2.5, -2.89, 17.17], [-2.5, -2.88, 20.53], [-1.25, -3.61, 20.53], [-1.26, -3.61, 23.94], [-2.51, -2.89, 23.92], [-1.23, -9.39, 7.24], [-2.49, -1.44, 7.24], [-2.51, -1.45, 10.56], [-1.26, -9.4, 10.56], [-1.25, -9.39, 13.93], [-0.0, -10.11, 13.93], [-0.0, -10.11, 17.17], [-1.25, -9.39, 17.17], [-1.25, -9.39, 20.52], [0.0, -10.11, 20.52], [-2.52, -1.46, 23.87], [-1.26, -9.4, 23.82], [1.27, -5.06, 7.24], [-4.99, -10.11, 7.24], [-5.01, -10.12, 10.56], [1.24, -5.07, 10.56], [1.25, -5.06, 13.93], [-5.0, -10.11, 13.93], [-5.0, -10.11, 17.17], [1.25, -5.06, 17.17], [1.26, -5.05, 20.52], [-5.0, -10.11, 20.52], [-5.02, -10.13, 23.86], [1.25, -5.06, 23.83], [0.02, -2.89, 7.24], [-6.24, -7.95, 7.24], [-6.27, -7.96, 10.56], [-0.01, -2.9, 10.56], [-0.0, -2.89, 13.93], [-6.26, -7.95, 13.93], [-6.26, -7.95, 17.17], [-0.0, -2.89, 17.17], [0.0, -2.88, 20.52], [-6.25, -7.94, 20.52], [-6.26, -7.95, 23.85], [-0.0, -2.89, 23.84], [-1.23, -0.72, 7.24], [0.02, -1.44, 7.24], [-0.01, -1.45, 10.56], [-1.26, -0.73, 10.56], [-1.25, -0.72, 13.93], [-0.0, -1.44, 13.93], [-0.0, -1.44, 17.17], [-1.25, -0.72, 17.17], [1.26, -9.39, 20.52], [0.0, -1.44, 20.52], [0.0, -1.45, 23.86], [-1.26, -0.74, 23.84], [-4.99, -11.56, 7.24], [-6.24, -3.61, 7.24], [-6.27, -3.62, 10.56], [-5.01, -11.57, 10.56], [-5.0, -11.56, 13.93], [-3.75, -12.28, 13.93], [-3.75, -12.28, 17.17], [-5.0, -11.56, 17.17], [-5.0, -11.55, 20.52], [-3.75, -12.28, 20.52], [-3.76, -12.28, 23.84], [-5.01, -11.56, 23.83], [1.32, -6.45, 37.32], [-6.53, -3.79, 37.39], [-4.02, -10.11, 37.56], [0.03, -4.5, 35.84], [-3.1, -11.19, 34.2], [-5.27, -9.53, 34.21], [-5.28, -11.88, 34.19], [0.02, -4.52, 32.56], [1.26, -6.53, 30.96], [-6.59, -3.85, 30.98], [-4.07, -10.19, 30.95], [0.1, -4.53, 29.29], [-3.11, -11.21, 27.53], [-5.31, -9.56, 27.55], [-5.27, -11.89, 27.62], [-0.26, -4.55, 26.15], [0.07, -2.12, 37.32], [-5.28, -8.12, 37.39], [-5.27, -5.78, 37.56], [1.28, -8.83, 35.84], [-4.36, -6.85, 34.2], [-6.52, -5.19, 34.21], [-6.53, -7.54, 34.19], [1.27, -8.85, 32.56], [0.02, -2.19, 30.93], [-5.3, -8.19, 30.94], [-5.32, -5.84, 30.94], [1.29, -8.84, 29.29], [-4.39, -6.89, 27.81], [-6.49, -5.22, 27.59], [-6.54, -7.56, 27.56], [1.31, -8.9, 26.06], [-3.06, -6.45, 37.32], [-0.9, -8.12, 37.39], [-0.89, -5.78, 37.56], [-4.35, -4.5, 35.84], [0.02, -6.85, 34.2], [-2.14, -5.19, 34.21], [-2.15, -7.54, 34.19], [-4.36, -4.52, 32.56], [-3.11, -6.51, 30.85], [-0.95, -8.18, 30.92], [-0.93, -5.82, 30.92], [-4.45, -4.46, 29.31], [0.0, -6.89, 27.67], [-2.18, -5.25, 27.98], [-2.16, -7.57, 27.68], [-4.13, -4.64, 26.11], [-1.81, -10.79, 37.32], [-2.15, -3.79, 37.39], [-2.14, -1.45, 37.56], [-3.1, -8.83, 35.84], [-1.23, -2.52, 34.2], [-0.89, -9.53, 34.21], [-3.4, -3.21, 34.19], [-3.11, -8.85, 32.56], [-1.86, -10.85, 30.99], [-2.19, -3.85, 30.88], [-2.19, -1.49, 30.92], [-3.12, -8.94, 29.28], [-1.23, -2.52, 27.78], [-0.9, -9.55, 27.65], [-3.4, -3.2, 27.68], [-3.15, -8.79, 26.06]], "relaxed_positions_A": [[-3.74, -9.39, 7.24], [-2.49, -10.11, 7.24], [-2.51, -10.12, 10.56], [-3.76, -9.4, 10.56], [-3.75, -9.39, 13.93], [-2.5, -10.11, 13.93], [-2.5, -10.11, 17.17], [-3.75, -9.39, 17.17], [-3.76, -9.4, 20.47], [-2.51, -10.12, 20.48], [-2.51, -10.16, 23.77], [-3.77, -9.43, 23.82], [-4.99, -7.22, 7.24], [-3.74, -7.95, 7.24], [-3.76, -7.96, 10.56], [-5.01, -7.23, 10.56], [-5.0, -7.22, 13.93], [-3.75, -7.95, 13.93], [-3.75, -7.95, 17.17], [-5.0, -7.22, 17.17], [-5.02, -7.23, 20.48], [-3.76, -7.95, 20.48], [-3.78, -7.97, 23.81], [-5.03, -7.26, 23.74], [-6.24, -5.06, 7.24], [-4.99, -5.78, 7.24], [-5.01, -5.79, 10.56], [-6.27, -5.07, 10.56], [-6.26, -5.06, 13.93], [-5.0, -5.78, 13.93], [-5.0, -5.78, 17.17], [-6.26, -5.06, 17.17], [-6.27, -5.06, 20.48], [-5.01, -5.79, 20.48], [-5.04, -5.82, 23.76], [-6.28, -5.09, 23.7], [-2.49, -7.22, 7.24], [-1.23, -7.95, 7.24], [-1.26, -7.96, 10.56], [-2.51, -7.23, 10.56], [-2.5, -7.22, 13.93], [-1.25, -7.95, 13.93], [-1.25, -7.95, 17.17], [-2.5, -7.22, 17.17], [-2.51, -7.23, 20.48], [-1.26, -7.95, 20.48], [-1.27, -7.99, 23.74], [-2.52, -7.26, 23.75], [-3.74, -5.06, 7.24], [-2.49, -5.78, 7.24], [-2.51, -5.79, 10.56], [-3.76, -5.07, 10.56], [-3.75, -5.06, 13.93], [-2.5, -5.78, 13.93], [-2.5, -5.78, 17.17], [-3.75, -5.06, 17.17], [-3.76, -5.06, 20.48], [-2.51, -5.79, 20.48], [-2.52, -5.83, 23.82], [-3.78, -5.1, 23.82], [-4.99, -2.89, 7.24], [-3.74, -3.61, 7.24], [-3.76, -3.62, 10.56], [-5.01, -2.9, 10.56], [-5.0, -2.89, 13.93], [-3.75, -3.61, 13.93], [-3.75, -3.61, 17.17], [-5.0, -2.89, 17.17], [-2.51, -11.57, 20.48], [-3.76, -3.62, 20.48], [-3.78, -3.64, 23.83], [-2.53, -11.6, 23.73], [0.02, -7.22, 7.24], [1.27, -7.95, 7.24], [1.24, -7.96, 10.56], [-0.01, -7.23, 10.56], [0.0, -7.22, 13.93], [1.25, -7.95, 13.93], [1.25, -7.95, 17.17], [0.0, -7.22, 17.17], [-0.01, -7.23, 20.48], [1.24, -7.95, 20.47], [1.23, -7.98, 23.8], [-0.02, -7.26, 23.73], [-1.23, -5.06, 7.24], [0.02, -5.78, 7.24], [-0.01, -5.79, 10.56], [-1.26, -5.07, 10.56], [-1.25, -5.06, 13.93], [0.0, -5.78, 13.93], [0.0, -5.78, 17.17], [-1.25, -5.06, 17.17], [-1.26, -5.06, 20.48], [-0.01, -5.79, 20.48], [-0.01, -5.82, 23.78], [-1.27, -5.1, 23.84], [-2.49, -2.89, 7.24], [-1.23, -3.61, 7.24], [-1.26, -3.62, 10.56], [-2.51, -2.9, 10.56], [-2.5, -2.89, 13.93], [-1.25, -3.61, 13.93], [-1.25, -3.61, 17.17], [-2.5, -2.89, 17.17], [-2.51, -2.9, 20.48], [-1.26, -3.62, 20.48], [-1.27, -3.64, 23.81], [-2.52, -2.93, 23.78], [-1.23, -9.39, 7.24], [-2.49, -1.44, 7.24], [-2.51, -1.45, 10.56], [-1.26, -9.4, 10.56], [-1.25, -9.39, 13.93], [0.0, -10.11, 13.93], [0.0, -10.11, 17.17], [-1.25, -9.39, 17.17], [-1.26, -9.4, 20.48], [-0.01, -10.12, 20.48], [-2.53, -1.49, 23.77], [-1.27, -9.43, 23.71], [1.27, -5.06, 7.24], [-4.99, -10.11, 7.24], [-5.01, -10.12, 10.56], [1.24, -5.07, 10.56], [1.25, -5.06, 13.93], [-5.0, -10.11, 13.93], [-5.0, -10.11, 17.17], [1.25, -5.06, 17.17], [1.24, -5.07, 20.48], [-5.01, -10.12, 20.47], [-5.03, -10.16, 23.76], [1.24, -5.1, 23.72], [0.02, -2.89, 7.24], [-6.24, -7.95, 7.24], [-6.27, -7.96, 10.56], [-0.01, -2.9, 10.56], [0.0, -2.89, 13.93], [-6.26, -7.95, 13.93], [-6.26, -7.95, 17.17], [0.0, -2.89, 17.17], [-0.01, -2.9, 20.48], [-6.27, -7.95, 20.48], [-6.27, -7.99, 23.74], [-0.02, -2.93, 23.73], [-1.23, -0.72, 7.24], [0.02, -1.44, 7.24], [-0.01, -1.45, 10.56], [-1.26, -0.73, 10.56], [-1.25, -0.72, 13.93], [0.0, -1.44, 13.93], [0.0, -1.44, 17.17], [-1.25, -0.72, 17.17], [1.24, -9.4, 20.47], [-0.01, -1.45, 20.47], [-0.01, -1.49, 23.76], [-1.28, -0.77, 23.79], [-4.99, -11.56, 7.24], [-6.24, -3.61, 7.24], [-6.27, -3.62, 10.56], [-5.01, -11.57, 10.56], [-5.0, -11.56, 13.93], [-3.75, -12.28, 13.93], [-3.75, -12.28, 17.17], [-5.0, -11.56, 17.17], [-5.02, -11.57, 20.47], [-3.76, -12.29, 20.47], [-3.77, -12.32, 23.73], [-5.02, -11.59, 23.72], [1.34, -6.4, 37.31], [-6.51, -3.74, 37.38], [-4.0, -10.06, 37.55], [0.05, -4.45, 35.83], [-3.08, -11.14, 34.19], [-5.25, -9.48, 34.2], [-5.26, -11.83, 34.18], [0.04, -4.47, 32.56], [1.27, -6.51, 30.94], [-6.57, -3.84, 30.95], [-4.06, -10.15, 30.95], [0.08, -4.51, 29.3], [-3.09, -11.18, 27.61], [-5.3, -9.55, 27.62], [-5.26, -11.89, 27.65], [-0.2, -4.5, 26.13], [0.09, -2.07, 37.31], [-5.26, -8.07, 37.38], [-5.25, -5.73, 37.55], [1.3, -8.78, 35.83], [-4.34, -6.8, 34.19], [-6.5, -5.14, 34.2], [-6.51, -7.49, 34.18], [1.29, -8.8, 32.56], [0.02, -2.18, 30.9], [-5.3, -8.17, 30.94], [-5.31, -5.81, 30.95], [1.28, -8.81, 29.31], [-4.36, -6.85, 27.85], [-6.49, -5.21, 27.59], [-6.51, -7.57, 27.56], [1.32, -8.85, 26.06], [-3.04, -6.4, 37.31], [-0.88, -8.07, 37.38], [-0.87, -5.73, 37.55], [-4.33, -4.45, 35.83], [0.04, -6.8, 34.19], [-2.12, -5.14, 34.2], [-2.13, -7.49, 34.18], [-4.34, -4.47, 32.56], [-3.11, -6.5, 30.85], [-0.94, -8.16, 30.92], [-0.92, -5.8, 30.93], [-4.41, -4.44, 29.33], [0.01, -6.85, 27.67], [-2.18, -5.23, 27.89], [-2.14, -7.59, 27.65], [-4.17, -4.57, 26.11], [-1.79, -10.74, 37.31], [-2.13, -3.74, 37.38], [-2.13, -1.39, 37.55], [-3.08, -8.78, 35.83], [-1.21, -2.47, 34.19], [-0.87, -9.48, 34.2], [-3.38, -3.16, 34.18], [-3.09, -8.8, 32.56], [-1.85, -10.83, 30.98], [-2.18, -3.84, 30.89], [-2.18, -1.46, 30.94], [-3.09, -8.9, 29.29], [-1.21, -2.49, 27.83], [-0.87, -9.53, 27.64], [-3.38, -3.19, 27.69], [-3.17, -8.78, 26.06]], "largest_force_eV_per_A": 0.045}, "run_times": ["structure search with the learned potential PET-MAD and D3 (232 atoms): 903 s on 16 vCPUs (AMD EPYC).", "r²SCAN+rVV10 potentials and edges of a bulk crystal in our DFT code (4 atoms): 3 s on 16 vCPUs (AMD EPYC).", "HSE06 band edges of a bulk crystal in our DFT code (4 atoms): 4 s on 16 vCPUs (AMD EPYC).", "r²SCAN+rVV10 relaxation of a slab in our DFT code, 5 runs (64 to 232 atoms): 98 to 937 s each on 16 vCPUs (Intel Xeon).", "r²SCAN+rVV10 single point of a slab in our DFT code, 5 runs (64 to 232 atoms): 123 to 439 s each on 16 vCPUs (Intel Xeon)."]}